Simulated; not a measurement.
{"formula": "Sr3Ni2Si3", "space_group": "Cmcm", "property": "orbital make-up of the electronic states", "method": {"name": "r²SCAN, with Löwdin's projections of the states", "program": "our DFT code", "known_error": "In our tests on 61 crystals, our DFT code and VASP agreed within 0.05 eV on a centre and 1 point on a share nine times in ten, but another choice of orbitals often changes a share by 10 to 60% of itself, and typically moves a centre by 0.1 eV, or by 0.3 for an early metal's d and 0.7 for a metal's p."}, "notes": ["Our DFT code projects the states on free atoms' orbitals, made orthogonal by Löwdin's method, and our own script averages over energy, so counts and shares are approximate.", "A shell's centre is the mean energy of the middle 80% of its filled states, over all its element's atoms, and its marks are the means around their 10% and 90% points. Its count includes its share of the bonds, so a formally empty shell has one too.", "Energies are from the Fermi level, and states are counted down to −12 eV, or −17 for Si 3p. A shell may have gaps between its marks, so its centre is a mean and needn't be a level. Weight in a distant band can pull a mark far out, and the centre too.", "Densities of states are of both spins, and are converged to about 5%, except beside narrow peaks and in dips. Those at the Fermi level are averaged over about 0.1 eV, so beside a steep edge they take in its tail.", "The rest of the states lies in shells that aren't named, such as most elements' outer s, or in no orbital, as between the atoms. Most metals' empty p shells aren't projected on, so their neighbours' counts and shares take in part of that weight.", "The empty d shell of Sr is projected on for the shares, and not for the counts.", "The d shell of Sr is wide enough to take in part of the neighbours' states, so its weight at the Fermi level can be too high."], "caution": "The crystal's structure or ground state is in some doubt; see the notes after the results.", "structure": {"cell": {"a": 4.082, "b": 11.495, "c": 15.044}, "sites": [["Sr", "4c", 0, 0.1506, 0.25], ["Sr", "8f", 0, 0.4486, 0.1056], ["Ni", "8f", 0, 0.2539, 0.6068], ["Si", "4c", 0, 0.8448, 0.25], ["Si", "8f", 0, 0.191, 0.0386]], "relaxed_in": "r²SCAN", "starting_structure": "a guess, made by putting other elements into a known structure and scaling its cell"}, "values": {"filled_shells": {"Ni 3d": {"electrons_per_atom": 9.0, "centre_eV": -2.04, "lower_mark_eV": -3.2, "upper_mark_eV": -1.0}, "Si 3p": {"electrons_per_atom": 3.5, "centre_eV": -2.49, "lower_mark_eV": -5.2, "upper_mark_eV": -0.5}}, "states_at_the_fermi_level_per_eV_per_atom": 0.59, "mean_states_per_eV_per_atom_in_ranges_from_the_fermi_level": {"−1.5 to 0 eV": 0.71, "−0.3 to 0 eV": 0.48, "0 to 0.3 eV": 0.73, "0 to 1.5 eV": 0.48}, "shares_at_the_fermi_level_percent": {"Si 3p": 35, "Sr 4d": 32, "Ni 3d": 21, "the rest": 11}, "states_at_the_fermi_level_per_eV_per_atom_of_its_element": {"Sr 4d": 0.51, "Ni 3d": 0.5, "Si 3p": 0.56}}, "ground_state": {"method": "r²SCAN", "program": "our DFT code", "energy_above_hull_meV_per_atom": 129, "magnetic_order": "none"}, "notes_on_the_results": {"notes": ["Within 1.5 eV of the Fermi level the density of states, per eV and atom and averaged over about 0.1 eV, is highest (0.92) at −1.15 eV. Within 1.5 eV of the Fermi level it is lowest (0.32) at +0.65 eV.", "The remaining notes are on the crystal's structure and ground state.", "The crystal's relaxation moved far from the starting structure."]}, "run_times": {"this_property": ["Our DFT code, r²SCAN single point with density of states, 2 runs (16 atoms, 243 k-points, 1,445-point k-mesh for the density of states): 65 to 68 s each on 16 vCPUs (AMD EPYC).", "Of these, the runs added for the analysis of the shells (methods run: r²SCAN) used 18 vCPU-minutes.", "Of these, the runs added for the analysis of the Fermi level (methods run: r²SCAN) used 17 vCPU-minutes.", "A calculation may also rest on runs that weren't added for it."]}}